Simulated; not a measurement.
{"series": "O replaced by 2 X (1.7 per nm²), on bare amorphous InGaZnO₄", "what_changes": "the halogen X", "about": "These values are gathered from the members' own records, and the series may have further members that aren't given here. A pair of members is compared in the methods that have both. The methods disagree on it if two put it in opposite orders, each by more than any stated margin, and it's otherwise too close to tell if one is within that margin. Signs are counted likewise. A percentage is null where the mean size is within the margin. Agreement between methods doesn't show that they're right.", "quantities": [{"quantity": "the mean energy of O(surface) + 2 HX(g) → 2 X(surface) + H₂O(g), in eV", "methods_and_checks": ["r²SCAN+rVV10, on the lowest structures that a search on learned potentials and DFT's relaxations found. A mean or a change counts from the starting surface. RPBE, rev-vdW-DF2 and HSE06 are single points on the r²SCAN+rVV10 structures and lattice, and of those only rev-vdW-DF2 has dispersion. The cell keeps the untreated lattice, so a modified layer can be strained. Energies have no zero-point, thermal or spin–orbit terms, and none is a barrier. These values haven't been checked against measurements."], "members": [{"member": "F", "note": "Back bonds broken in the cell, besides those of the atoms that were exchanged: 0. Added atoms that lie beneath a neighbour: 1.", "r²SCAN+rVV10": -2.13, "RPBE": -1.41, "rev-vdW-DF2": -1.76, "HSE06": -1.82}, {"member": "Cl", "note": "The added atoms lie on the surface, and break none of its back bonds.", "r²SCAN+rVV10": -2.86, "RPBE": -2.12, "rev-vdW-DF2": -2.53, "HSE06": -2.65}, {"member": "Br", "note": "The added atoms lie on the surface, and break none of its back bonds.", "r²SCAN+rVV10": -3.2, "RPBE": -2.35, "rev-vdW-DF2": -2.86, "HSE06": -2.92}], "agreement": {"margin": 0.03, "all methods": {"on_each_member's_sign": {"agree": 3, "disagree": 0}, "on_each_pair's_order": {"agree": 3, "disagree": 0}}, "RPBE against r²SCAN+rVV10": {"on_each_member's_sign": {"agree": 3, "disagree": 0}, "on_each_pair's_order": {"agree": 3, "disagree": 0}, "mean_difference": 0.77, "mean_absolute_difference_as_percent_of_the_mean_size": 28.2, "mean_absolute_difference_in_changes_between_members_as_percent_of_their_mean_size": 12.1}, "rev-vdW-DF2 against r²SCAN+rVV10": {"on_each_member's_sign": {"agree": 3, "disagree": 0}, "on_each_pair's_order": {"agree": 3, "disagree": 0}, "mean_difference": 0.347, "mean_absolute_difference_as_percent_of_the_mean_size": 12.7, "mean_absolute_difference_in_changes_between_members_as_percent_of_their_mean_size": 3.7}, "HSE06 against r²SCAN+rVV10": {"on_each_member's_sign": {"agree": 3, "disagree": 0}, "on_each_pair's_order": {"agree": 3, "disagree": 0}, "mean_difference": 0.267, "mean_absolute_difference_as_percent_of_the_mean_size": 9.8, "mean_absolute_difference_in_changes_between_members_as_percent_of_their_mean_size": 9.3}}}, {"quantity": "the rise of the vacuum level over the slab's inside, in eV", "methods_and_checks": [{"for": ["F"], "about": "r²SCAN+rVV10, on the lowest structures that a search on learned potentials and DFT's relaxations found. A mean or a change counts from the starting surface. RPBE, rev-vdW-DF2 and HSE06 are single points on the r²SCAN+rVV10 structures and lattice, and of those only rev-vdW-DF2 has dispersion. The cell keeps the untreated lattice, so a modified layer can be strained. Energies have no zero-point, thermal or spin–orbit terms, and none is a barrier. These values haven't been checked against measurements. A rebuilt layer's shift of levels depends on the structure that its search ended in, which all the methods share. In 76 such layers a second search moved it by a mean 22% (0.24 eV) in r²SCAN+rVV10, and by up to 2 eV, with a change of sign. It moved 78 plain overlayers' shifts by a mean 4%, and seven of those by 0.05 to 0.5 eV."}, {"for": ["Cl", "Br"], "about": "r²SCAN+rVV10, on the lowest structures that a search on learned potentials and DFT's relaxations found. A mean or a change counts from the starting surface. RPBE, rev-vdW-DF2 and HSE06 are single points on the r²SCAN+rVV10 structures and lattice, and of those only rev-vdW-DF2 has dispersion. The cell keeps the untreated lattice, so a modified layer can be strained. Energies have no zero-point, thermal or spin–orbit terms, and none is a barrier. These values haven't been checked against measurements."}], "members": [{"member": "F", "r²SCAN+rVV10": 0.17, "RPBE": 0.19, "rev-vdW-DF2": 0.2, "HSE06": 0.15}, {"member": "Cl", "r²SCAN+rVV10": 0.46, "RPBE": 0.49, "rev-vdW-DF2": 0.42, "HSE06": 0.49}, {"member": "Br", "r²SCAN+rVV10": 0.26, "RPBE": 0.28, "rev-vdW-DF2": 0.2, "HSE06": 0.28}], "agreement": {"margin": 0.03, "all methods": {"on_each_member's_sign": {"agree": 3, "disagree": 0}, "on_each_pair's_order": {"agree": 2, "disagree": 0, "too_close_to_tell": 1}}, "RPBE against r²SCAN+rVV10": {"on_each_member's_sign": {"agree": 3, "disagree": 0}, "on_each_pair's_order": {"agree": 3, "disagree": 0}, "mean_difference": 0.0233, "mean_absolute_difference_as_percent_of_the_mean_size": 7.9, "mean_absolute_difference_in_changes_between_members_as_percent_of_their_mean_size": 3.4}, "rev-vdW-DF2 against r²SCAN+rVV10": {"on_each_member's_sign": {"agree": 3, "disagree": 0}, "on_each_pair's_order": {"agree": 2, "disagree": 0, "too_close_to_tell": 1}, "mean_difference": -0.0233, "mean_absolute_difference_as_percent_of_the_mean_size": 14.6, "mean_absolute_difference_in_changes_between_members_as_percent_of_their_mean_size": 31.0}, "HSE06 against r²SCAN+rVV10": {"on_each_member's_sign": {"agree": 3, "disagree": 0}, "on_each_pair's_order": {"agree": 3, "disagree": 0}, "mean_difference": 0.01, "mean_absolute_difference_as_percent_of_the_mean_size": 7.9, "mean_absolute_difference_in_changes_between_members_as_percent_of_their_mean_size": 17.2}}}, {"quantity": "the energy to take off GaX₃(g), in eV", "methods_and_checks": ["r²SCAN+rVV10. Each value is one local removal from the lowest structure that a search found, with ligands from within 5 Å. What stays behind was only relaxed, so a value is an upper bound, and can jump by several eV between members with the atom that was within reach and how well its hole heals. All the methods share those structures, so their agreement doesn't make such a jump a trend in etching. None has been checked against a measurement. RPBE, rev-vdW-DF2 and HSE06 are single points on the r²SCAN+rVV10 structures and lattice, and of those only rev-vdW-DF2 has dispersion. The cell keeps the untreated lattice, so a modified layer can be strained. Energies have no zero-point, thermal or spin–orbit terms, and none is a barrier."], "members": [{"member": "F", "note": "Bonds cut: 3 Ga–O, 2 In–F, 1 Zn–F and 1 Ga–F. It had 2 of its 3 ligands, and took 1 from other atoms.", "r²SCAN+rVV10": 5.24, "RPBE": 2.84, "rev-vdW-DF2": 4.24, "HSE06": 4.25}, {"member": "Cl", "note": "Bonds cut: 3 Ga–O, 2 Zn–Cl and 1 Ga–Cl. It had 1 of its 3 ligands, and took 2 from other atoms.", "r²SCAN+rVV10": 5.23, "RPBE": 3.79, "rev-vdW-DF2": 4.61, "HSE06": 4.94}, {"member": "Br", "note": "Bonds cut: 2 Zn–Br, 3 Ga–O and 1 Ga–Br. It had 1 of its 3 ligands, and took 2 from other atoms.", "r²SCAN+rVV10": 5.3, "RPBE": 3.68, "rev-vdW-DF2": 4.67, "HSE06": 4.87}], "agreement": {"margin": 0.03, "all methods": {"on_each_member's_sign": {"agree": 3, "disagree": 0}, "on_each_pair's_order": {"agree": 1, "disagree": 1, "too_close_to_tell": 1}}, "RPBE against r²SCAN+rVV10": {"on_each_member's_sign": {"agree": 3, "disagree": 0}, "on_each_pair's_order": {"agree": 1, "disagree": 1, "too_close_to_tell": 1}, "mean_difference": -1.82, "mean_absolute_difference_as_percent_of_the_mean_size": 34.6, "mean_absolute_difference_in_changes_between_members_as_percent_of_their_mean_size": 1371.4}, "rev-vdW-DF2 against r²SCAN+rVV10": {"on_each_member's_sign": {"agree": 3, "disagree": 0}, "on_each_pair's_order": {"agree": 2, "disagree": 0, "too_close_to_tell": 1}, "mean_difference": -0.75, "mean_absolute_difference_as_percent_of_the_mean_size": 14.3, "mean_absolute_difference_in_changes_between_members_as_percent_of_their_mean_size": 542.9}, "HSE06 against r²SCAN+rVV10": {"on_each_member's_sign": {"agree": 3, "disagree": 0}, "on_each_pair's_order": {"agree": 1, "disagree": 1, "too_close_to_tell": 1}, "mean_difference": -0.57, "mean_absolute_difference_as_percent_of_the_mean_size": 10.8, "mean_absolute_difference_in_changes_between_members_as_percent_of_their_mean_size": 1000.0}}}, {"quantity": "the energy to take off ZnX₂(g), in eV", "methods_and_checks": ["r²SCAN+rVV10. Each value is one local removal from the lowest structure that a search found, with ligands from within 5 Å. What stays behind was only relaxed, so a value is an upper bound, and can jump by several eV between members with the atom that was within reach and how well its hole heals. All the methods share those structures, so their agreement doesn't make such a jump a trend in etching. None has been checked against a measurement. RPBE, rev-vdW-DF2 and HSE06 are single points on the r²SCAN+rVV10 structures and lattice, and of those only rev-vdW-DF2 has dispersion. The cell keeps the untreated lattice, so a modified layer can be strained. Energies have no zero-point, thermal or spin–orbit terms, and none is a barrier."], "members": [{"member": "F", "note": "Bonds cut: 3 Zn–O, 1 In–F, 1 Zn–F and 2 Ga–F. It had none of its 2 ligands, and took 2 from other atoms.", "r²SCAN+rVV10": 4.23, "RPBE": 2.42, "rev-vdW-DF2": 3.49, "HSE06": 3.5}, {"member": "Cl", "note": "Bonds cut: 2 Zn–O, 2 Zn–Cl and 1 Ga–Cl. It had 2 of its 2 ligands, but by the net change it left 1 of those behind, and took 1 from other atoms.", "r²SCAN+rVV10": 3.38, "RPBE": 1.62, "rev-vdW-DF2": 2.74, "HSE06": 2.65}, {"member": "Br", "note": "Bonds cut: 2 Zn–O, 2 Zn–Br and 1 Ga–Br. It had 2 of its 2 ligands, but by the net change it left 1 of those behind, and took 1 from other atoms.", "r²SCAN+rVV10": 3.32, "RPBE": 1.42, "rev-vdW-DF2": 2.69, "HSE06": 2.47}], "agreement": {"margin": 0.03, "all methods": {"on_each_member's_sign": {"agree": 3, "disagree": 0}, "on_each_pair's_order": {"agree": 3, "disagree": 0}}, "RPBE against r²SCAN+rVV10": {"on_each_member's_sign": {"agree": 3, "disagree": 0}, "on_each_pair's_order": {"agree": 3, "disagree": 0}, "mean_difference": -1.82, "mean_absolute_difference_as_percent_of_the_mean_size": 50.0, "mean_absolute_difference_in_changes_between_members_as_percent_of_their_mean_size": 15.4}, "rev-vdW-DF2 against r²SCAN+rVV10": {"on_each_member's_sign": {"agree": 3, "disagree": 0}, "on_each_pair's_order": {"agree": 3, "disagree": 0}, "mean_difference": -0.67, "mean_absolute_difference_as_percent_of_the_mean_size": 18.4, "mean_absolute_difference_in_changes_between_members_as_percent_of_their_mean_size": 12.1}, "HSE06 against r²SCAN+rVV10": {"on_each_member's_sign": {"agree": 3, "disagree": 0}, "on_each_pair's_order": {"agree": 3, "disagree": 0}, "mean_difference": -0.77, "mean_absolute_difference_as_percent_of_the_mean_size": 21.1, "mean_absolute_difference_in_changes_between_members_as_percent_of_their_mean_size": 13.2}}}]}